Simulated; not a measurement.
{"property": "energy of slip along a plane", "host": "V2AlC", "host_structure": "MAX-phase", "slip": "slip by 1/3[2 -1 -1 0] on (0 1 -1 0)", "series": ["The slip by 1/3[2 -1 -1 0] on (0 1 -1 0) in MAX-phase crystals", "Slip in MAX-phase V2AlC"], "definition": "It's the generalised stacking-fault energy: the excess over the perfect crystal, for each unit of area, as the crystal above a plane slips on that below. Its highest value is the unstable fault energy, and isn't a dislocation's Peierls barrier. On the straight path the atoms and the cell relax only along the normal. Its second half mirrors its first. On the free path they also relax sideways, at right angles to the vector. No atom relaxes along the vector, and the plane keeps its smallest cell, so a lower route may exist. This slip was chosen for its wide gap and short vector, and needn't be one that the crystal uses. Where the plane has unlike gaps between its layers of atoms, the curve is for one of them, which the structure shows.", "method": "r²SCAN, with plane waves and PAW, in a leaning periodic cell of 72 atoms with no vacuum, and one slip plane in its 22 Å. The learned potential PET-MAD mapped 121 shifts, up to 1.0 Å to either side of the straight path. Its lowest route gave the free path's starts. The plane waves faded out smoothly about a cutoff of 390 eV, with Gaussian smearing of 0.2 eV, and energies are taken to zero width. It was relaxed on 11×3×1 k-points, and its energy is on 19×5×2. The DFT code's search for lower electronic states ran on each final structure, on the coarser mesh, and included magnetic ones. PBEsol, RPBE and LDA repeated the highest points as single points on r²SCAN's structures, at 390, 390 and 390 eV. The structures were scaled by 0.995 for PBEsol, 1.010 for RPBE and 0.988 for LDA, which brings the pure host to that functional's own volume. There is no spin–orbit coupling, and no vibration or temperature. Neighbours are listed out to 2.45 Å, or to 1.22 times the nearest one's distance if that is more.", "known_errors": "The energy of slip hasn't been checked against measurements. Cells half as long again moved six curves' tops by 0.3% on average. A search on a wider grid, with about four times the points, found no lower unbroken path for any of 20 curves drawn at random.", "geometry_r2SCAN": {"vector_in_the_printed_cells_ang": [-2.886, 0.0, 0.0], "its_length_ang": 2.886, "gap_between_the_atomic_planes_ang": 0.833}, "straight_path": {"highest_energy_mJ_per_m2": {"r2SCAN": 3098, "PBEsol": 3100, "RPBE": 2834, "LDA": 3167}, "agreement": "The methods agree on the sign. They span 333, or 11% of their mean size.", "its_share_of_the_vector": 0.5, "steepest_slope_r2SCAN_GPa": 33.88, "curve_r2SCAN": {"share_of_the_vector": [0.1, 0.2, 0.3, 0.4, 0.5], "energy_mJ_per_m2": [336, 1170, 2123, 2842, 3098], "restoring_stress_GPa": [22.4, 33.19, 30.6, 17.57, 0.0], "expansion_along_the_normal_ang": [0.02, 0.08, 0.16, 0.24, 0.25], "shortest_distance_across_the_plane_ang": ["C–V 2.04", "V–C 2.14", "C–V 2.27", "C–V 2.41", "V–V 2.45"]}, "at_the_highest_point_r2SCAN": {"on_the_coarser_mesh_mJ_per_m2": 3137, "nearest_inequivalent_atoms": [{"element": "C", "height_ang": -1.12, "neighbours_ang": "2 V at 1.994, 2 V at 2.047, 1 V at 2.067"}, {"element": "Al", "height_ang": -0.64, "neighbours_ang": "2 V at 2.511, 2 V at 2.568, 2 Al at 2.743, 1 Al at 2.854, 2 Al at 2.886"}, {"element": "V", "height_ang": -0.32, "neighbours_ang": "2 C at 1.994, 1 V at 2.445"}, {"element": "V", "height_ang": 0.64, "neighbours_ang": "2 C at 1.994, 1 V at 2.445"}, {"element": "Al", "height_ang": 0.96, "neighbours_ang": "2 V at 2.511, 2 V at 2.568, 2 Al at 2.743, 1 Al at 2.854, 2 Al at 2.886"}, {"element": "C", "height_ang": 1.44, "neighbours_ang": "2 V at 1.994, 2 V at 2.047, 1 V at 2.067"}], "cell_ang": [[2.886, 0.0, 0.0], [0.0, 13.119, 0.0], [0.0, 0.0, 22.742]], "atoms_ang": ["V 0.000 7.682 0.384", "V 0.000 11.996 0.384", "Al 0.000 3.280 0.396", "C 1.443 0.000 1.217", "C 1.443 6.559 1.217", "V 0.000 1.123 2.053", "V 0.000 5.436 2.053", "Al 0.000 9.839 2.041", "V 1.443 7.682 2.879", "V 1.443 11.996 2.879", "Al 1.443 3.280 2.903", "C 0.000 0.000 3.720", "C 0.000 6.559 3.720", "V 1.443 1.123 4.556", "V 1.443 5.436 4.556", "Al 1.443 9.839 4.513", "V 0.000 7.682 5.376", "V 0.000 11.996 5.376", "Al 0.000 3.280 5.439", "C 1.443 0.000 6.227", "C 1.443 6.559 6.227", "V 0.000 1.123 7.077", "V 0.000 5.436 7.077", "Al 0.000 9.839 6.954", "V 1.443 7.682 7.893", "V 1.443 11.996 7.893", "Al 1.443 3.280 8.039", "C 0.000 0.000 8.812", "C 0.000 6.559 8.812", "V 1.443 1.123 9.607", "V 1.443 5.436 9.607", "Al 1.443 9.839 9.287", "V 1.443 7.682 10.573", "V 1.443 11.996 10.573", "Al 1.443 3.280 10.893", "C 0.000 0.000 11.367", "C 0.000 6.559 11.367", "V 1.443 1.123 12.287", "V 1.443 5.436 12.287", "Al 1.443 9.839 12.141", "V 0.000 7.682 13.102", "V 0.000 11.996 13.102", "Al 0.000 3.280 13.226", "C 1.443 0.000 13.953", "C 1.443 6.559 13.953", "V 0.000 1.123 14.804", "V 0.000 5.436 14.804", "Al 0.000 9.839 14.741", "V 1.443 7.682 15.623", "V 1.443 11.996 15.623", "Al 1.443 3.280 15.666", "C 0.000 0.000 16.459", "C 0.000 6.559 16.459", "V 1.443 1.123 17.301", "V 1.443 5.436 17.301", "Al 1.443 9.839 17.277", "V 0.000 7.682 18.127", "V 0.000 11.996 18.127", "Al 0.000 3.280 18.139", "C 1.443 0.000 18.963", "C 1.443 6.559 18.963", "V 0.000 1.123 19.795", "V 0.000 5.436 19.795", "Al 0.000 9.839 19.784", "V 1.443 7.682 20.626", "V 1.443 11.996 20.626", "Al 1.443 3.280 20.634", "C 0.000 0.000 21.461", "C 0.000 6.559 21.461", "V 1.443 1.123 22.295", "V 1.443 5.436 22.295", "Al 1.443 9.839 22.287"]}}, "free_path": {"highest_energy_mJ_per_m2": {"r2SCAN": 2906, "PBEsol": 2845, "RPBE": 2630, "LDA": 2902}, "agreement": "The methods agree on the sign. They span 276, or 10% of their mean size.", "its_share_of_the_vector": 0.5, "curve_r2SCAN": {"share_of_the_vector": [0.1, 0.2, 0.3, 0.4, 0.5, 0.6, 0.7, 0.8, 0.9], "energy_mJ_per_m2": [335, 1156, 2075, 2722, 2906, 2722, 2075, 1156, 335], "restoring_stress_GPa": [22.26, 32.29, 28.88, 14.23, 0.0, -14.23, -28.88, -32.29, -22.26], "expansion_along_the_normal_ang": [0.03, 0.1, 0.19, 0.24, 0.22, 0.24, 0.19, 0.1, 0.03], "move_to_the_side_ang": [0.0, 0.0, 0.0, 0.0, 0.0, 0.0, 0.0, 0.0, 0.0], "shortest_distance_across_the_plane_ang": ["C–V 2.04", "C–V 2.12", "V–C 2.22", "V–C 2.31", "V–V 2.28", "V–C 2.31", "V–C 2.22", "C–V 2.12", "C–V 2.04"]}, "at_the_highest_point_r2SCAN": {"on_the_coarser_mesh_mJ_per_m2": 2940, "nearest_inequivalent_atoms": [{"element": "C", "height_ang": -1.08, "neighbours_ang": "2 V at 1.999, 2 V at 2.041, 1 V at 2.116, 2 V at 2.397"}, {"element": "Al", "height_ang": -0.62, "neighbours_ang": "2 V at 2.555, 2 V at 2.585, 3 Al at 2.773, 2 Al at 2.886"}, {"element": "V", "height_ang": -0.3, "neighbours_ang": "2 C at 2.041, 1 V at 2.284, 2 C at 2.397"}, {"element": "V", "height_ang": 0.62, "neighbours_ang": "2 C at 2.041, 1 V at 2.284, 2 C at 2.398"}, {"element": "Al", "height_ang": 0.94, "neighbours_ang": "2 V at 2.555, 2 V at 2.587, 3 Al at 2.773, 2 Al at 2.886"}, {"element": "C", "height_ang": 1.4, "neighbours_ang": "2 V at 1.999, 2 V at 2.041, 1 V at 2.117, 2 V at 2.397"}], "cell_ang": [[2.886, 0.0, 0.0], [0.0, 13.119, 0.0], [0.0, 0.0, 22.71]], "atoms_ang": ["V 0.000 7.679 0.409", "V 0.000 12.000 0.409", "Al 0.000 3.280 0.410", "C 1.443 0.010 1.237", "C 1.443 6.551 1.237", "V 0.000 1.134 2.071", "V 0.000 5.427 2.071", "Al 0.000 9.840 2.068", "V 1.443 7.670 2.901", "V 1.443 12.010 2.901", "Al 1.443 3.280 2.927", "C 0.000 0.026 3.738", "C 0.000 6.534 3.738", "V 1.443 1.144 4.587", "V 1.443 5.416 4.587", "Al 1.443 9.840 4.534", "V 0.000 7.656 5.384", "V 0.000 12.023 5.384", "Al 0.000 3.280 5.512", "C 1.443 0.027 6.243", "C 1.443 6.534 6.243", "V 0.000 1.088 7.150", "V 0.000 5.473 7.150", "Al 0.000 9.839 6.948", "V 1.443 7.699 7.866", "V 1.443 11.980 7.866", "Al 1.443 3.280 8.101", "C 0.000 -0.169 8.853", "C 0.000 6.729 8.853", "V 1.443 1.045 9.635", "V 1.443 5.515 9.635", "Al 1.443 9.840 9.316", "V 1.443 7.606 10.555", "V 1.443 12.074 10.555", "Al 1.443 3.280 10.873", "C 0.000 0.170 11.337", "C 0.000 6.391 11.337", "V 1.443 1.140 12.324", "V 1.443 5.421 12.324", "Al 1.443 9.840 12.089", "V 0.000 7.647 13.040", "V 0.000 12.032 13.040", "Al 0.000 3.281 13.242", "C 1.443 -0.026 13.947", "C 1.443 6.586 13.948", "V 0.000 1.097 14.806", "V 0.000 5.464 14.807", "Al 0.000 9.840 14.678", "V 1.443 7.704 15.603", "V 1.443 11.976 15.603", "Al 1.443 3.280 15.656", "C 0.000 -0.025 16.452", "C 0.000 6.586 16.452", "V 1.443 1.110 17.289", "V 1.443 5.450 17.289", "Al 1.443 9.840 17.263", "V 0.000 7.694 18.119", "V 0.000 11.986 18.119", "Al 0.000 3.280 18.122", "C 1.443 -0.009 18.953", "C 1.443 6.569 18.953", "V 0.000 1.120 19.781", "V 0.000 5.441 19.781", "Al 0.000 9.840 19.780", "V 1.443 7.686 20.620", "V 1.443 11.994 20.620", "Al 1.443 3.280 20.616", "C 0.000 0.001 21.450", "C 0.000 6.560 21.450", "V 1.443 1.126 22.281", "V 1.443 5.434 22.281", "Al 1.443 9.840 22.285"]}}, "perfect_crystal_r2SCAN": {"space_group": "P6_3/mmc (194)", "unstrained_cell_to_which_the_indices_refer": {"a_ang": 2.886, "b_ang": 2.886, "c_ang": 13.119, "alpha": 90.0, "beta": 90.0, "gamma": 120.0}, "bulk_modulus_at_fixed_shape_and_sites_GPa": 217, "atoms": [{"element": "V", "neighbours_ang": "3 C at 2.009"}, {"element": "Al", "neighbours_ang": "6 V at 2.725, 6 Al at 2.886"}, {"element": "C", "neighbours_ang": "6 V at 2.009"}]}, "run_times": ["r²SCAN relaxation of the perfect crystal, in the DFT code (8 atoms): 49 s on 8 vCPUs (AMD EPYC).", "a search of paths of slip on the learned potential PET-MAD (40 atoms): 49 s on 16 vCPUs (AMD EPYC).", "r²SCAN single points of the perfect crystal, in the DFT code (72 atoms): 580 s on 8 vCPUs (AMD EPYC).", "r²SCAN relaxations and single points along a slip, in the DFT code, 14 runs (72 atoms): 181 to 494 s each on 16 vCPUs (AMD EPYC).", "PBEsol search for the perfect crystal's volume, in the DFT code (8 atoms): 16 s on 8 vCPUs (AMD EPYC).", "PBEsol single points on r²SCAN's structures, in the DFT code, 3 runs (72 atoms): 64 to 156 s each on 16 vCPUs (AMD EPYC).", "RPBE search for the perfect crystal's volume, in the DFT code (8 atoms): 19 s on 8 vCPUs (AMD EPYC).", "RPBE single points on r²SCAN's structures, in the DFT code, 3 runs (72 atoms): 109 to 174 s each on 16 vCPUs (AMD EPYC).", "LDA search for the perfect crystal's volume, in the DFT code (8 atoms): 15 s on 8 vCPUs (AMD EPYC).", "LDA single points on r²SCAN's structures, in the DFT code, 3 runs (72 atoms): 83 to 155 s each on 16 vCPUs (AMD EPYC)."]}